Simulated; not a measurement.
{"formula": "Ga2SnS4", "space_group": "Cccm", "property": "Bader charges", "method": {"name": "r²SCAN, with Bader's analysis of the density", "program": "our DFT code", "known_error": "In our tests on over 100 crystals, our DFT code's and VASP's mean charges of an element differed by 0.01 e in the median, and by about 0.3 e at most, in perchlorates, where our DFT code's match a calculation with all the electrons."}, "notes": ["A Bader charge is not an oxidation state: in a salt it's usually smaller, and in an alloy it also counts how the atoms share the space.", "Our own script averages the atoms' charges, and gives any maximum of the density on a bond between two like atoms of a non-metal or metalloid to those atoms.", "The values leave out spin–orbit coupling.", "The remaining notes are on the crystal's structure and ground state.", "The gap in r²SCAN is typically 20 to 30% too narrow, by our tests."], "structure": {"cell": {"a": 6.02, "b": 10.292, "c": 10.336}, "sites": [["Sn", "4a", 0, 0, 0.25], ["Ga", "8l", 0.0015, 0.2644, 0], ["S", "8k", 0.25, 0.25, 0.1674], ["S", "8l", 0.2295, 0.9166, 0]], "relaxed_in": "r²SCAN", "starting_structure": "a guess, made by putting other elements into a structure that a learned potential had relaxed, and scaling its cell"}, "values": {"mean_charges_e": {"Ga": 1.31, "Sn": 1.19, "S": -0.95}, "mean_basin_volumes_Å3": {"Sn": 23.3, "Ga": 12.0, "S": 27.7}}, "ground_state": {"method": "r²SCAN", "program": "our DFT code", "energy_above_hull_meV_per_atom": 49, "magnetic_order": "none"}, "run_times": {"this_property": ["Our DFT code, r²SCAN single point with Bader charges (14 atoms, 120 k-points): 33 s on 4 vCPUs (AMD EPYC)."]}}